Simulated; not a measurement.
{"series": "Adsorption of the secondary amines on bare NiSi(010), in the setting Pnma, whose b is the shortest axis", "what_changes": "the alkyl groups", "about": "These values are gathered from the members' own records, and the series may have further members that aren't given here. A pair of members is compared in the methods that have both. The methods disagree on it if two put it in opposite orders, each by more than any stated margin, and it's otherwise too close to tell if one is within that margin. Signs are counted likewise. A percentage is null where the mean size is within the margin. Agreement between methods doesn't show that they're right.", "quantities": [{"quantity": "adsorption energy, in eV", "methods_and_checks": ["Plane-wave PAW DFT, with one adsorbate in a periodic slab's cell. A learned potential proposed the poses, r²SCAN+rVV10 relaxed the best, and the other functionals took its lowest structure, which they relaxed again on metals and left as it was elsewhere, so another form may be lower in them. Each value is for the lowest structure found in which the adsorbate stays whole, counted from the clean slab and the free adsorbate, and is negative for binding. A member that reacted in every start, or in effect in its lowest structure, is missing. Reactions weren't searched for and no barrier was calculated, so a member with no remark on a lower product may be only metastable too. Members can also differ in their cell, as each one's coverage shows, and unlike surfaces in their slab's thickness and in how fully they're ended."], "members": [{"member": "HNMe2", "note": "0.9 per nm²; N bonded to the surface's Si at 1.96 Å; counted from a metastable form of the clean slab; its class is unchecked against measurements; its own record has a doubt", "r²SCAN+rVV10": -1.77, "rev-vdW-DF2": -1.56, "vdW-DF2": -1.03}, {"member": "HNEtMe", "note": "0.9 per nm²; N bonded to the surface's Si at 1.95 Å; counted from a metastable form of the clean slab; its class is unchecked against measurements; its own record has a doubt", "r²SCAN+rVV10": -1.8, "rev-vdW-DF2": -1.59, "vdW-DF2": -1.04}, {"member": "HNEt2", "note": "0.9 per nm²; N bonded to the surface's Si at 1.96 Å; counted from a metastable form of the clean slab; its class is unchecked against measurements; its own record has a doubt", "r²SCAN+rVV10": -1.84, "rev-vdW-DF2": -1.62, "vdW-DF2": -1.02}], "agreement": {"margin": 0.05, "all methods": {"on_each_member's_sign": {"agree": 3, "disagree": 0}, "on_each_pair's_order": {"agree": 0, "disagree": 0, "too_close_to_tell": 3}}, "rev-vdW-DF2 against r²SCAN+rVV10": {"on_each_member's_sign": {"agree": 3, "disagree": 0}, "on_each_pair's_order": {"agree": 1, "disagree": 0, "too_close_to_tell": 2}, "mean_difference": 0.213, "mean_absolute_difference_as_percent_of_the_mean_size": 11.8, "mean_absolute_difference_in_changes_between_members_as_percent_of_their_mean_size": null}, "vdW-DF2 against r²SCAN+rVV10": {"on_each_member's_sign": {"agree": 3, "disagree": 0}, "on_each_pair's_order": {"agree": 0, "disagree": 0, "too_close_to_tell": 3}, "mean_difference": 0.773, "mean_absolute_difference_as_percent_of_the_mean_size": 42.9, "mean_absolute_difference_in_changes_between_members_as_percent_of_their_mean_size": null}}}]}